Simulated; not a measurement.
{"series": "Adsorption of compounds of C on chlorinated monoclinic HfO₂(-111), with 2.3 terminal Cl and 6.9 bridging Cl per nm²", "what_changes": "the ligands", "about": "These values are gathered from the members' own records, and the series may have further members that aren't given here. A pair of members is compared in the methods that have both. The methods disagree on it if two put it in opposite orders, each by more than any stated margin, and it's otherwise too close to tell if one is within that margin. Signs are counted likewise. A percentage is null where the mean size is within the margin. Agreement between methods doesn't show that they're right.", "quantities": [{"quantity": "adsorption energy, in eV", "methods_and_checks": ["Plane-wave PAW DFT, with one adsorbate in a periodic slab's cell. A learned potential proposed the poses, r²SCAN+rVV10 relaxed the best, and the other functionals took its lowest structure, which they relaxed again on metals and left as it was elsewhere, so another form may be lower in them. Each value is for the lowest structure found in which the adsorbate stays whole, counted from the clean slab and the free adsorbate, and is negative for binding. A member that reacted in every start, or in effect in its lowest structure, is missing. Reactions weren't searched for and no barrier was calculated, so a member with no remark on a lower product may be only metastable too. Members can also differ in their cell, as each one's coverage shows, and unlike surfaces in their slab's thickness and in how fully they're ended."], "members": [{"member": "CH4", "note": "0.8 per nm²; no bond to the surface; its class is unchecked against measurements", "r²SCAN+rVV10": -0.15, "rev-vdW-DF2": -0.14, "RPBE-D3": -0.17, "HSE06-D3": -0.19, "ωB97M-V": -0.18}, {"member": "CHF3", "note": "0.8 per nm²; no bond to the surface; its class is unchecked against measurements", "r²SCAN+rVV10": -0.26, "rev-vdW-DF2": -0.21, "RPBE-D3": -0.18, "HSE06-D3": -0.23, "ωB97M-V": -0.27}, {"member": "CF4", "note": "0.8 per nm²; no bond to the surface; its class is unchecked against measurements", "r²SCAN+rVV10": -0.21, "rev-vdW-DF2": -0.16, "RPBE-D3": -0.12, "HSE06-D3": -0.17, "ωB97M-V": -0.21}], "agreement": {"margin": 0.05, "all methods": {"on_each_member's_sign": {"agree": 3, "disagree": 0}, "on_each_pair's_order": {"agree": 0, "disagree": 0, "too_close_to_tell": 3}}, "rev-vdW-DF2 against r²SCAN+rVV10": {"on_each_member's_sign": {"agree": 3, "disagree": 0}, "on_each_pair's_order": {"agree": 1, "disagree": 0, "too_close_to_tell": 2}, "mean_difference": 0.0367, "mean_absolute_difference_as_percent_of_the_mean_size": 17.7, "mean_absolute_difference_in_changes_between_members_as_percent_of_their_mean_size": 36.4}, "RPBE-D3 against r²SCAN+rVV10": {"on_each_member's_sign": {"agree": 3, "disagree": 0}, "on_each_pair's_order": {"agree": 0, "disagree": 0, "too_close_to_tell": 3}, "mean_difference": 0.05, "mean_absolute_difference_as_percent_of_the_mean_size": 30.6, "mean_absolute_difference_in_changes_between_members_as_percent_of_their_mean_size": 100.0}, "HSE06-D3 against r²SCAN+rVV10": {"on_each_member's_sign": {"agree": 3, "disagree": 0}, "on_each_pair's_order": {"agree": 0, "disagree": 0, "too_close_to_tell": 3}, "mean_difference": 0.01, "mean_absolute_difference_as_percent_of_the_mean_size": 17.7, "mean_absolute_difference_in_changes_between_members_as_percent_of_their_mean_size": 72.7}, "ωB97M-V against r²SCAN+rVV10": {"on_each_member's_sign": {"agree": 3, "disagree": 0}, "on_each_pair's_order": {"agree": 1, "disagree": 0, "too_close_to_tell": 2}, "mean_difference": -0.0133, "mean_absolute_difference_as_percent_of_the_mean_size": 6.5, "mean_absolute_difference_in_changes_between_members_as_percent_of_their_mean_size": 27.3}}}]}